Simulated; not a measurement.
{"series": "Adsorption of N on β-Si₃N₄(0001)", "what_changes": "how the surface is ended", "about": "These values are gathered from the members' own records, and the series may have further members that aren't given here. A pair of members is compared in the methods that have both. The methods disagree on it if two put it in opposite orders, each by more than any stated margin, and it's otherwise too close to tell if one is within that margin. Signs are counted likewise. A percentage is null where the mean size is within the margin. Agreement between methods doesn't show that they're right.", "quantities": [{"quantity": "adsorption energy, in eV", "methods_and_checks": ["Plane-wave PAW DFT, with one adsorbate in a periodic slab's cell. A learned potential proposed the poses, r²SCAN+rVV10 relaxed the best, and the other functionals took its lowest structure, which they relaxed again on metals and left as it was elsewhere, so another form may be lower in them. Each value is for the lowest structure found in which the adsorbate stays whole, counted from the clean slab and the free adsorbate, and is negative for binding. A member that reacted in every start, or in effect in its lowest structure, is missing. Reactions weren't searched for and no barrier was calculated, so a member with no remark on a lower product may be only metastable too. Members can also differ in their cell, as each one's coverage shows, and unlike surfaces in their slab's thickness and in how fully they're ended."], "members": [{"member": "bare β-Si₃N₄(0001)", "note": "0.7 per nm²; N bonded to the surface's N at 1.27 Å; counted from a metastable form of the clean slab; its class is unchecked against measurements", "r²SCAN+rVV10": -3.55, "rev-vdW-DF2": -4.08, "RPBE-D3": -3.81, "HSE06-D3": -3.52, "ωB97M-V": -3.21}, {"member": "β-Si₃N₄(0001) with 6.0 Cl and 6.0 NH per nm²", "note": "0.7 per nm²; N bonded to the surface's Si at 1.70 Å, with 1 Si–N bond of the slab opened, reaching below the outermost atoms; the search also met a lower product of a reaction, at -1.64 eV in r²SCAN+rVV10; its class is unchecked against measurements", "r²SCAN+rVV10": -1.03, "rev-vdW-DF2": -1.44, "RPBE-D3": -1.21, "HSE06-D3": -1.12, "ωB97M-V": -0.95}, {"member": "β-Si₃N₄(0001) with 6.0 F and 6.0 NH per nm²", "note": "0.7 per nm²; N bonded to the surface's Si at 1.70 Å, with 1 Si–N bond of the slab opened; its class is unchecked against measurements", "r²SCAN+rVV10": -1.31, "rev-vdW-DF2": -1.68, "RPBE-D3": -1.48, "HSE06-D3": -1.38, "ωB97M-V": -1.23}, {"member": "β-Si₃N₄(0001) with 6.0 Si–H and 6.0 NH per nm²", "note": "0.7 per nm²; N bonded to the surface's Si at 1.71 Å, with 1 Si–N bond of the slab opened; the search also met a lower product of a reaction, at -3.95 eV in r²SCAN+rVV10; its class is unchecked against measurements", "r²SCAN+rVV10": -1.78, "rev-vdW-DF2": -2.2, "RPBE-D3": -1.98, "HSE06-D3": -1.89, "ωB97M-V": -1.7}, {"member": "β-Si₃N₄(0001) with 6.0 NH₂ and 6.0 NH per nm²", "note": "0.7 per nm²; N bonded to the surface's Si at 1.74 Å, hydrogen-bonded, with 1 Si–N bond of the slab opened, reaching below the outermost atoms; the search also met a lower product of a reaction, at -2.68 eV in r²SCAN+rVV10; its class is unchecked against measurements", "r²SCAN+rVV10": -1.35, "rev-vdW-DF2": -1.7, "RPBE-D3": -1.55, "HSE06-D3": -1.4, "ωB97M-V": -1.29}, {"member": "β-Si₃N₄(0001) with 6.0 OH and 6.0 NH per nm²", "note": "0.7 per nm²; N bonded to the surface's Si at 1.73 Å, hydrogen-bonded, with 1 Si–N bond of the slab opened; counted from a metastable form of the clean slab; its class is unchecked against measurements", "r²SCAN+rVV10": -1.3, "rev-vdW-DF2": -1.66, "RPBE-D3": -1.42, "HSE06-D3": -1.36, "ωB97M-V": -1.25}], "agreement": {"margin": 0.05, "all methods": {"on_each_member's_sign": {"agree": 6, "disagree": 0}, "on_each_pair's_order": {"agree": 12, "disagree": 0, "too_close_to_tell": 3}}, "rev-vdW-DF2 against r²SCAN+rVV10": {"on_each_member's_sign": {"agree": 6, "disagree": 0}, "on_each_pair's_order": {"agree": 12, "disagree": 0, "too_close_to_tell": 3}, "mean_difference": -0.407, "mean_absolute_difference_as_percent_of_the_mean_size": 23.6, "mean_absolute_difference_in_changes_between_members_as_percent_of_their_mean_size": 8.0}, "RPBE-D3 against r²SCAN+rVV10": {"on_each_member's_sign": {"agree": 6, "disagree": 0}, "on_each_pair's_order": {"agree": 12, "disagree": 0, "too_close_to_tell": 3}, "mean_difference": -0.188, "mean_absolute_difference_as_percent_of_the_mean_size": 10.9, "mean_absolute_difference_in_changes_between_members_as_percent_of_their_mean_size": 5.8}, "HSE06-D3 against r²SCAN+rVV10": {"on_each_member's_sign": {"agree": 6, "disagree": 0}, "on_each_pair's_order": {"agree": 12, "disagree": 0, "too_close_to_tell": 3}, "mean_difference": -0.0583, "mean_absolute_difference_as_percent_of_the_mean_size": 4.0, "mean_absolute_difference_in_changes_between_members_as_percent_of_their_mean_size": 5.9}, "ωB97M-V against r²SCAN+rVV10": {"on_each_member's_sign": {"agree": 6, "disagree": 0}, "on_each_pair's_order": {"agree": 12, "disagree": 0, "too_close_to_tell": 3}, "mean_difference": 0.115, "mean_absolute_difference_as_percent_of_the_mean_size": 6.7, "mean_absolute_difference_in_changes_between_members_as_percent_of_their_mean_size": 10.7}}}]}